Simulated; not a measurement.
{"formula": "K3MnN3", "space_group": "C2/m", "property": "magnetic ground state among collinear orders", "method": {"name": "r²SCAN", "program": "dft", "known_error": "On insulators without a U in our tests, it told rightly whether a magnet has a net moment or is an antiferromagnet in 124 of 135, missed measured ordered moments by 0.4 μB on average, and gave an order to 9 of 22 that really have none. Its competing phases and elements may have used any of our builds. Put on one zero, their energies agreed within 0.13 meV per atom in nine of ten, but about one magnetic run in fifty ended in another state."}, "notes": ["The gap in r²SCAN is typically 20 to 30% too narrow, by our tests."], "structure": {"cell": {"a": 7.202, "b": 11.054, "c": 6.415, "beta": 104.59}, "sites": [["K", "4g", 0, 0.1776, 0], ["K", "4h", 0, 0.2723, 0.5], ["K", "4i", 0.381, 0, 0.1534], ["Mn", "4i", 0.1533, 0, 0.6375], ["N", "4i", 0.0933, 0, 0.3415], ["N", "8j", 0.2324, 0.3768, 0.2516]], "relaxed_in": "r²SCAN", "starting_structure": "a guess, made by putting other elements into another crystal's structure, and relaxing or resizing it with learned potentials"}, "values": {"magnetic_order": "none", "kind_of_order_is_decided_in_this_method": true, "net_moment_μB_per_formula_unit": 0.0}, "ground_state": {"method": "r²SCAN", "program": "dft", "energy_above_hull_meV_per_atom": 0}, "notes_on_the_results": {"notes": ["No moments survive from a start with parallel spins."]}}